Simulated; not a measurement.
{"series": "Thermal ALD on CoSi(100) with SiH2Cl2", "what_changes": "the metal's precursor", "about": "These values are gathered from the members' own records, and the series may have further members that aren't given here. A pair of members is compared in the methods that have both. The methods disagree on it if two put it in opposite orders, each by more than any stated margin, and it's otherwise too close to tell if one is within that margin. Signs are counted likewise. A percentage is null where the mean size is within the margin. Agreement between methods doesn't show that they're right.", "quantities": [{"quantity": "the lowest temperature at which the film grows, limited or not, in K", "methods_and_checks": ["Our own mean-field simulations of thermal ALD on one face of the film, every 25 °C from 50 to 650 °C, with rate constants from plane-wave DFT: rev-vdW-DF2's structures and vibrations, and each functional's single points. Doses are 10 Pa of the precursor for 2 s and 100 Pa of each co-reactant for 10 s. optB88-vdW is close kin to rev-vdW-DF2, and RPBE has no dispersion, which can give a molecule a false barrier to landing. The model has only the film's own surface and buries free carbon only where a quantity says so, so it can miss the decomposition that ends a real window. It assumes that by-products never return, so that an uphill cycle can run, that a dose of Si or B limits itself, and that just one layer of a compound film can react in a cycle, and mixes freely. It also assumes that H and a co-reactant's own species don't crowd the precursor's, though in DFT's layers they do. Many windows rest on that, so a note gives rev-vdW-DF2's value with shared crowding where it differs. Each cycle has its own list of steps, whose choice can change a carbon-bearing precursor's growth hundreds of times, and decide whether there is any. A full layer can jam, since a step's products need their whole size in it, which can give a false lack of growth. Growth can be very sensitive to those sizes: making one residue 7% smaller cut one cycle's a hundredfold, and giving fragments that differ only in H their own sizes, in place of one, moved some onsets by over 200 K, in several functionals alike. Growth counts as the film's where it's near its composition, the precursor doesn't go on depositing with its residues, and no one foreign solid stays favoured, with over one atom a nm² of its foreign elements on the face, through all the doses (in unlimited growth, the precursor's) of the last cycle, or of most of the last ones where they swing. One usually is after some dose, so a real film may be impure. Growth doesn't count as self-limited where a longer dose of the precursor, or of a co-reactant with Al or Zn, was found to raise the deposit steeply, to several layers. All four functionals put every checked deposition from a halide, a carbonyl or RuO4 too far uphill, by about half of its enthalpy's mean size, so a lack of growth, or etching, may be false even where they agree. This model missed our pass mark against published processes (70% of each outcome right, and temperatures within 50 K, better than guessing their median and 75% in order). So did an earlier version, whose cases guided its changes. It ran at its own doses, on flat faces, and is fitted to no case, but wasn't built blind to any. Growth counted, self-limited or not, at any temperature that the paper tried, unless one foreign solid stayed favoured. The figures are rev-vdW-DF2's. Its new cases are too few for a pass. Of 6 processes that grew the metal, it grew it in 3, but all of those are just old cases with one more dose. In 6 that grew an oxide or a nitride, it grew no metal, but nothing else either. For 7 precursors, its temperatures of decomposition were a mean 219 K from the published ones (42% of the absolute temperature; +162 K with its sign), or 120 K (23%; +40 K) if their carbon can become graphite, against 85 K for guessing their median. Many of the published ones are only upper bounds, and one is disputed. On the old cases, which are no test of the changes, it grew the metal in 19 of the 24 that did (RPBE in 4, and rev-vdW-DF2 in 2 if every adsorbate crowds every other), and wrongly in 3 of the 11 that didn't. It was off by 78 K (16%; +58 K) in 18 lowest reported temperatures of growth, against 47 K for guessing, and by 267 K (50%; +255 K) in 8 of decomposition, or 126 K (24%; +37 K) with graphite, against 86 K. Temperatures outside 50 to 650 °C count as those ends, and without graphite 9 of the 15 precursors didn't decompose below 650 °C. Most of the processes that grew the metal burn the ligands of Ru, Rh or Ir, and none confirms the model's growth from a chloride, or of a silicide or an aluminide. The model also missed our pass mark on published processes for Co, Cu, Ni, Pt, W and four nitrides, with no silicide or aluminide among them. They were listed beforehand, but the model was then changed after runs on closely related cycles, and a few weren't calculated. In rev-vdW-DF2 it grew the metal in 13 of 15 that did (7 if every adsorbate crowds every other, and 4 in RPBE), though two of those were only a Cu precursor's own decomposition. The count stayed at 13 until more of nitrogen's steps were added, which made it 14, but that came after these results had been seen, so the gain is no test. It grew the metal in just 2 of 12 more that had been set aside as poorer tests. It grew a conducting nitride in 2 of 10 that did, and only from 450 °C. Of 28 that gave an oxide, another nitride or nothing, it wrongly grew the conductor in 11 (4 with that crowding), and nothing in 14. With O₂ or O₃ as the only co-reactant, all 12 processes of Co, Cu, Ni and W really gave oxides, but it gave the metal in 7. It was off by a mean 122 K (23% of the absolute temperature; +89 K with its sign) in 11 lowest reported temperatures of growth, most of all on the nitrides, against 79 K for guessing their median. In 11 temperatures of decomposition, many only bounds and none on Cu or Ni, it was off by 264 K (51%; +264 K), or 135 K (26%; +84 K) with graphite, against 66 K. Those figures count as 650 °C the 2 that didn't grow below that, and the 7 that didn't decompose (1 with graphite)."], "members": [{"member": "Co(CH2CHCH2)(CO)3", "note": "None up to 923 K in rev-vdW-DF2, r²SCAN+rVV10, optB88-vdW and RPBE. Any metal from the precursor by itself grows at this compound face's rates, though it would soon cover the face, so such growth may be false. The precursor's carbon has no sink in the model's main runs, so any that stays shuts the face, and limits the growth by assumption. A lack of deposition by the precursor alone, or a window's upper end, is therefore no sign that it's stable. In the other limit, if its carbon can also become graphite with no barrier, which may be too easy, the precursor alone first goes on depositing at 200 °C in rev-vdW-DF2. Only bare C atoms and chains become graphite, so any other fragments can jam the face, and delay that by over 100 K. Growth counts as self-limited at 375 to 650 °C in RPBE, though it's unlimited at a lower temperature. Only thresholds tell the two apart, so it may still rise in step with the dose. In rev-vdW-DF2 at 325 to 400 °C a dose converts or removes nearly all of the main solid in the one layer within reach, so with a deeper reach it might go on."}, {"member": "Co(CO)3(NO)", "note": "None up to 923 K in rev-vdW-DF2, r²SCAN+rVV10, optB88-vdW and RPBE. Any metal from the precursor by itself grows at this compound face's rates, though it would soon cover the face, so such growth may be false. The precursor's carbon has no sink in the model's main runs, so any that stays shuts the face, and limits the growth by assumption. A lack of deposition by the precursor alone, or a window's upper end, is therefore no sign that it's stable. In the other limit, if its carbon can also become graphite with no barrier, which may be too easy, the precursor alone first goes on depositing at 200 °C in rev-vdW-DF2. Only bare C atoms and chains become graphite, so any other fragments can jam the face, and delay that by over 100 K. Growth counts as self-limited at 225 °C in rev-vdW-DF2; 350 to 425 °C in optB88-vdW, but may not be saturated, since at up to 100 K less the deposit rises steeply with a longer dose. At 150 °C in optB88-vdW the cycles don't settle, but swing, and their mean is given. Such swings need the model's uniform layer, and may not be real. In rev-vdW-DF2 at 200 to 400 °C a dose converts or removes nearly all of the main solid in the one layer within reach, so with a deeper reach it might go on. Near or below the simulated amounts of N* and O*, DFT's layers rebuild the face or react, so their saturation is unsure, and a real face may go on reacting."}, {"member": "Co(Me-amd)2", "note": "None up to 923 K in rev-vdW-DF2, r²SCAN+rVV10 and optB88-vdW. The cycles already deposit from 873 K in rev-vdW-DF2 (solid C) and 648 K in RPBE (solid C), and only the favouring of that solid keeps this from counting. How much of it would form wasn't calculated. Any metal from the precursor by itself grows at this compound face's rates, though it would soon cover the face, so such growth may be false. As the precursor lands, a ligand already lets go of much of its hold on the metal, so its binding includes that, and its first barriers aren't those of the whole molecule. Whether a search finds such a form is partly chance, and can make similar precursors' binding differ by over 2 eV. The precursor's carbon has no sink in the model's main runs, so any that stays shuts the face, and limits the growth by assumption. A lack of deposition by the precursor alone, or a window's upper end, is therefore no sign that it's stable. In the other limit, if its carbon can also become graphite with no barrier, which may be too easy, the precursor alone first goes on depositing at 50 °C in rev-vdW-DF2. Only bare C atoms and chains become graphite, so any other fragments can jam the face, and delay that by over 100 K. Each functional takes free Co(Me-amd)2 at its own lowest spin, with 1 unpaired electron in rev-vdW-DF2, but 3 in r²SCAN+rVV10. On the face they all began from rev-vdW-DF2's spin, so one that favours another may bind it too weakly, by up to several tenths of an eV. In rev-vdW-DF2 at 125 to 200 °C a dose converts or removes nearly all of the main solid in the one layer within reach, so with a deeper reach it might go on.", "RPBE": 898.0}, {"member": "Co(acac)2", "note": "None up to 923 K in rev-vdW-DF2, r²SCAN+rVV10, optB88-vdW and RPBE. Any metal from the precursor by itself grows at this compound face's rates, though it would soon cover the face, so such growth may be false. The precursor's carbon has no sink in the model's main runs, so any that stays shuts the face, and limits the growth by assumption. A lack of deposition by the precursor alone, or a window's upper end, is therefore no sign that it's stable. In the other limit, if its carbon can also become graphite with no barrier, which may be too easy, the precursor alone still stops up to 650 °C in rev-vdW-DF2. Other residues, or fragments that don't reach bare C, can still shut the face, so that is no sign of stability either. Each functional takes free Co(acac)2 at its own lowest spin, with 1 unpaired electron in rev-vdW-DF2, but 3 in r²SCAN+rVV10. On the face they all began from rev-vdW-DF2's spin, so one that favours another may bind it too weakly, by up to several tenths of an eV."}, {"member": "Co(acac)3", "note": "None up to 923 K in rev-vdW-DF2, r²SCAN+rVV10, optB88-vdW and RPBE. The precursor's carbon has no sink in the model's main runs, so any that stays shuts the face, and limits the growth by assumption. A lack of deposition by the precursor alone, or a window's upper end, is therefore no sign that it's stable. In the other limit, if its carbon can also become graphite with no barrier, which may be too easy, the precursor alone first goes on depositing at 325 °C in rev-vdW-DF2. Only bare C atoms and chains become graphite, so any other fragments can jam the face, and delay that by over 100 K. "}, {"member": "Co(iPr-amd)2", "note": "None up to 923 K in rev-vdW-DF2, r²SCAN+rVV10, optB88-vdW and RPBE. Any metal from the precursor by itself grows at this compound face's rates, though it would soon cover the face, so such growth may be false. As the precursor lands, a ligand already lets go of much of its hold on the metal, so its binding includes that, and its first barriers aren't those of the whole molecule. Whether a search finds such a form is partly chance, and can make similar precursors' binding differ by over 2 eV. The precursor's carbon has no sink in the model's main runs, so any that stays shuts the face, and limits the growth by assumption. A lack of deposition by the precursor alone, or a window's upper end, is therefore no sign that it's stable. In the other limit, if its carbon can also become graphite with no barrier, which may be too easy, the precursor alone first goes on depositing at 100 °C in rev-vdW-DF2. Only bare C atoms and chains become graphite, so any other fragments can jam the face, and delay that by over 100 K. Each functional takes free Co(iPr-amd)2 at its own lowest spin, with 1 unpaired electron in rev-vdW-DF2, but 3 in r²SCAN+rVV10 and 3 in RPBE. On the face they all began from rev-vdW-DF2's spin, so one that favours another may bind it too weakly, by up to several tenths of an eV."}, {"member": "Co(iPr-dad)2", "note": "None up to 923 K in rev-vdW-DF2, r²SCAN+rVV10, optB88-vdW and RPBE. At 650 °C in optB88-vdW the deposit rises in step with the precursor's dose, though the precursor alone deposits almost nothing. That run has only the shared steps, and may crowd the precursor's own O, N or Si differently, so either result may be false. The precursor's carbon has no sink in the model's main runs, so any that stays shuts the face, and limits the growth by assumption. A lack of deposition by the precursor alone, or a window's upper end, is therefore no sign that it's stable. In the other limit, if its carbon can also become graphite with no barrier, which may be too easy, the precursor alone first goes on depositing at 275 °C in rev-vdW-DF2. Only bare C atoms and chains become graphite, so any other fragments can jam the face, and delay that by over 100 K. Growth counts as self-limited at 575 to 625 °C in optB88-vdW, but may not be saturated, since at up to 100 K less the deposit rises steeply with a longer dose."}, {"member": "Co(tmeda)Cl2", "note": "None up to 923 K in rev-vdW-DF2, r²SCAN+rVV10, optB88-vdW and RPBE. Any metal from the precursor by itself grows at this compound face's rates, though it would soon cover the face, so such growth may be false. As the precursor lands, a ligand already lets go of much of its hold on the metal, so its binding includes that, and its first barriers aren't those of the whole molecule. Whether a search finds such a form is partly chance, and can make similar precursors' binding differ by over 2 eV. The precursor's carbon has no sink in the model's main runs, so any that stays shuts the face, and limits the growth by assumption. A lack of deposition by the precursor alone, or a window's upper end, is therefore no sign that it's stable. In the other limit, if its carbon can also become graphite with no barrier, which may be too easy, the precursor alone first goes on depositing at 525 °C in rev-vdW-DF2. Only bare C atoms and chains become graphite, so any other fragments can jam the face, and delay that by over 100 K. In rev-vdW-DF2 at 250 to 400 °C a dose converts or removes nearly all of the main solid in the one layer within reach, so with a deeper reach it might go on."}, {"member": "Co2(CO)8", "note": "None up to 923 K in rev-vdW-DF2, r²SCAN+rVV10 and optB88-vdW. The cycles already deposit from 898 K in optB88-vdW (solid C), and only the favouring of that solid keeps this from counting. How much of it would form wasn't calculated. At 600 °C in RPBE the deposit's ratio of Si to Co is over an eighth off 1, so some or all of it is another silicide or the metal, though it counts as CoSi. Any metal from the precursor by itself grows at this compound face's rates, though it would soon cover the face, so such growth may be false. The precursor's carbon has no sink in the model's main runs, so any that stays shuts the face, and limits the growth by assumption. A lack of deposition by the precursor alone, or a window's upper end, is therefore no sign that it's stable. In the other limit, if its carbon can also become graphite with no barrier, which may be too easy, the precursor alone first goes on depositing at 125 °C in rev-vdW-DF2. Only bare C atoms and chains become graphite, so any other fragments can jam the face, and delay that by over 100 K. ", "RPBE": 873.0}, {"member": "CoCl2", "note": "None up to 923 K in rev-vdW-DF2, r²SCAN+rVV10, optB88-vdW and RPBE. For this halide the functionals may err downhill. rev-vdW-DF2's enthalpy of 1/2 [CoCl2]2(g) → Co(s) + Cl2(g) at 25 °C is 0.99 eV, 40% under ωB97M-V's 1.66 (which uses the metal's measured sublimation), and optB88-vdW's is near it. So their growth, above all by the precursor alone, may be false or begin too cold. Any metal from the precursor by itself grows at this compound face's rates, though it would soon cover the face, so such growth may be false. In rev-vdW-DF2 CoCl2's dose is over 10,000 times its vapour pressure at 50 to 225 °C, so it would probably just condense there. The model doesn't let it, so any growth there may be false. In rev-vdW-DF2 at 225 to 400 °C a dose converts or removes nearly all of the main solid in the one layer within reach, so with a deeper reach it might go on."}, {"member": "CoCp(CO)2", "note": "None up to 923 K in rev-vdW-DF2, r²SCAN+rVV10, optB88-vdW and RPBE. Any metal from the precursor by itself grows at this compound face's rates, though it would soon cover the face, so such growth may be false. The precursor's carbon has no sink in the model's main runs, so any that stays shuts the face, and limits the growth by assumption. A lack of deposition by the precursor alone, or a window's upper end, is therefore no sign that it's stable. In the other limit, if its carbon can also become graphite with no barrier, which may be too easy, the precursor alone first goes on depositing at 425 °C in rev-vdW-DF2. Only bare C atoms and chains become graphite, so any other fragments can jam the face, and delay that by over 100 K. "}, {"member": "CoCp2", "note": "None up to 923 K in rev-vdW-DF2, r²SCAN+rVV10, optB88-vdW and RPBE. Any metal from the precursor by itself grows at this compound face's rates, though it would soon cover the face, so such growth may be false. The precursor's carbon has no sink in the model's main runs, so any that stays shuts the face, and limits the growth by assumption. A lack of deposition by the precursor alone, or a window's upper end, is therefore no sign that it's stable. In the other limit, if its carbon can also become graphite with no barrier, which may be too easy, the precursor alone first goes on depositing at 400 °C in rev-vdW-DF2. Only bare C atoms and chains become graphite, so any other fragments can jam the face, and delay that by over 100 K. "}, {"member": "CoH(PF3)4", "note": "None up to 923 K in rev-vdW-DF2, r²SCAN+rVV10, optB88-vdW and RPBE. Any metal from the precursor by itself grows at this compound face's rates, though it would soon cover the face, so such growth may be false. "}]}, {"quantity": "the lowest temperature at which the precursor by itself goes on depositing its metal, or a carbide, nitride, oxide or phosphide of it, in K", "methods_and_checks": ["Our own mean-field simulations of thermal ALD on one face of the film, every 25 °C from 50 to 650 °C, with rate constants from plane-wave DFT: rev-vdW-DF2's structures and vibrations, and each functional's single points. Doses are 10 Pa of the precursor for 2 s and 100 Pa of each co-reactant for 10 s. optB88-vdW is close kin to rev-vdW-DF2, and RPBE has no dispersion, which can give a molecule a false barrier to landing. The model has only the film's own surface and buries free carbon only where a quantity says so, so it can miss the decomposition that ends a real window. It assumes that by-products never return, so that an uphill cycle can run, that a dose of Si or B limits itself, and that just one layer of a compound film can react in a cycle, and mixes freely. It also assumes that H and a co-reactant's own species don't crowd the precursor's, though in DFT's layers they do. Many windows rest on that, so a note gives rev-vdW-DF2's value with shared crowding where it differs. Each cycle has its own list of steps, whose choice can change a carbon-bearing precursor's growth hundreds of times, and decide whether there is any. A full layer can jam, since a step's products need their whole size in it, which can give a false lack of growth. Growth can be very sensitive to those sizes: making one residue 7% smaller cut one cycle's a hundredfold, and giving fragments that differ only in H their own sizes, in place of one, moved some onsets by over 200 K, in several functionals alike. Growth counts as the film's where it's near its composition, the precursor doesn't go on depositing with its residues, and no one foreign solid stays favoured, with over one atom a nm² of its foreign elements on the face, through all the doses (in unlimited growth, the precursor's) of the last cycle, or of most of the last ones where they swing. One usually is after some dose, so a real film may be impure. Growth doesn't count as self-limited where a longer dose of the precursor, or of a co-reactant with Al or Zn, was found to raise the deposit steeply, to several layers. All four functionals put every checked deposition from a halide, a carbonyl or RuO4 too far uphill, by about half of its enthalpy's mean size, so a lack of growth, or etching, may be false even where they agree. This model missed our pass mark against published processes (70% of each outcome right, and temperatures within 50 K, better than guessing their median and 75% in order). So did an earlier version, whose cases guided its changes. It ran at its own doses, on flat faces, and is fitted to no case, but wasn't built blind to any. Growth counted, self-limited or not, at any temperature that the paper tried, unless one foreign solid stayed favoured. The figures are rev-vdW-DF2's. Its new cases are too few for a pass. Of 6 processes that grew the metal, it grew it in 3, but all of those are just old cases with one more dose. In 6 that grew an oxide or a nitride, it grew no metal, but nothing else either. For 7 precursors, its temperatures of decomposition were a mean 219 K from the published ones (42% of the absolute temperature; +162 K with its sign), or 120 K (23%; +40 K) if their carbon can become graphite, against 85 K for guessing their median. Many of the published ones are only upper bounds, and one is disputed. On the old cases, which are no test of the changes, it grew the metal in 19 of the 24 that did (RPBE in 4, and rev-vdW-DF2 in 2 if every adsorbate crowds every other), and wrongly in 3 of the 11 that didn't. It was off by 78 K (16%; +58 K) in 18 lowest reported temperatures of growth, against 47 K for guessing, and by 267 K (50%; +255 K) in 8 of decomposition, or 126 K (24%; +37 K) with graphite, against 86 K. Temperatures outside 50 to 650 °C count as those ends, and without graphite 9 of the 15 precursors didn't decompose below 650 °C. Most of the processes that grew the metal burn the ligands of Ru, Rh or Ir, and none confirms the model's growth from a chloride, or of a silicide or an aluminide. The model also missed our pass mark on published processes for Co, Cu, Ni, Pt, W and four nitrides, with no silicide or aluminide among them. They were listed beforehand, but the model was then changed after runs on closely related cycles, and a few weren't calculated. In rev-vdW-DF2 it grew the metal in 13 of 15 that did (7 if every adsorbate crowds every other, and 4 in RPBE), though two of those were only a Cu precursor's own decomposition. The count stayed at 13 until more of nitrogen's steps were added, which made it 14, but that came after these results had been seen, so the gain is no test. It grew the metal in just 2 of 12 more that had been set aside as poorer tests. It grew a conducting nitride in 2 of 10 that did, and only from 450 °C. Of 28 that gave an oxide, another nitride or nothing, it wrongly grew the conductor in 11 (4 with that crowding), and nothing in 14. With O₂ or O₃ as the only co-reactant, all 12 processes of Co, Cu, Ni and W really gave oxides, but it gave the metal in 7. It was off by a mean 122 K (23% of the absolute temperature; +89 K with its sign) in 11 lowest reported temperatures of growth, most of all on the nitrides, against 79 K for guessing their median. In 11 temperatures of decomposition, many only bounds and none on Cu or Ni, it was off by 264 K (51%; +264 K), or 135 K (26%; +84 K) with graphite, against 66 K. Those figures count as 650 °C the 2 that didn't grow below that, and the 7 that didn't decompose (1 with graphite)."], "members": [{"member": "Co(CH2CHCH2)(CO)3", "note": "Any metal from the precursor by itself grows at this compound face's rates, though it would soon cover the face, so such growth may be false. The precursor's carbon has no sink in the model's main runs, so any that stays shuts the face, and limits the growth by assumption. A lack of deposition by the precursor alone, or a window's upper end, is therefore no sign that it's stable. In the other limit, if its carbon can also become graphite with no barrier, which may be too easy, the precursor alone first goes on depositing at 200 °C in rev-vdW-DF2. Only bare C atoms and chains become graphite, so any other fragments can jam the face, and delay that by over 100 K.", "rev-vdW-DF2": 548.0, "optB88-vdW": 473.0, "RPBE": 548.0}, {"member": "Co(CO)3(NO)", "note": "Any metal from the precursor by itself grows at this compound face's rates, though it would soon cover the face, so such growth may be false. The precursor's carbon has no sink in the model's main runs, so any that stays shuts the face, and limits the growth by assumption. A lack of deposition by the precursor alone, or a window's upper end, is therefore no sign that it's stable. In the other limit, if its carbon can also become graphite with no barrier, which may be too easy, the precursor alone first goes on depositing at 200 °C in rev-vdW-DF2. Only bare C atoms and chains become graphite, so any other fragments can jam the face, and delay that by over 100 K. Near or below the simulated amounts of N* and O*, DFT's layers rebuild the face or react, so their saturation is unsure, and a real face may go on reacting.", "rev-vdW-DF2": 473.0, "RPBE": 598.0}, {"member": "Co(Me-amd)2", "note": "Perhaps lower in rev-vdW-DF2, optB88-vdW and RPBE. With shared crowding, 348 K. Any metal from the precursor by itself grows at this compound face's rates, though it would soon cover the face, so such growth may be false. As the precursor lands, a ligand already lets go of much of its hold on the metal, so its binding includes that, and its first barriers aren't those of the whole molecule. Whether a search finds such a form is partly chance, and can make similar precursors' binding differ by over 2 eV. The precursor's carbon has no sink in the model's main runs, so any that stays shuts the face, and limits the growth by assumption. A lack of deposition by the precursor alone, or a window's upper end, is therefore no sign that it's stable. In the other limit, if its carbon can also become graphite with no barrier, which may be too easy, the precursor alone first goes on depositing at 50 °C in rev-vdW-DF2. Only bare C atoms and chains become graphite, so any other fragments can jam the face, and delay that by over 100 K. Each functional takes free Co(Me-amd)2 at its own lowest spin, with 1 unpaired electron in rev-vdW-DF2, but 3 in r²SCAN+rVV10. On the face they all began from rev-vdW-DF2's spin, so one that favours another may bind it too weakly, by up to several tenths of an eV.", "rev-vdW-DF2": 323.0, "optB88-vdW": 323.0, "RPBE": 323.0}, {"member": "Co(acac)2", "note": "No temperature can be given in r²SCAN+rVV10, optB88-vdW and RPBE. With shared crowding, 648 K. Any metal from the precursor by itself grows at this compound face's rates, though it would soon cover the face, so such growth may be false. The precursor's carbon has no sink in the model's main runs, so any that stays shuts the face, and limits the growth by assumption. A lack of deposition by the precursor alone, or a window's upper end, is therefore no sign that it's stable. In the other limit, if its carbon can also become graphite with no barrier, which may be too easy, the precursor alone still stops up to 650 °C in rev-vdW-DF2. Other residues, or fragments that don't reach bare C, can still shut the face, so that is no sign of stability either. Each functional takes free Co(acac)2 at its own lowest spin, with 1 unpaired electron in rev-vdW-DF2, but 3 in r²SCAN+rVV10. On the face they all began from rev-vdW-DF2's spin, so one that favours another may bind it too weakly, by up to several tenths of an eV.", "rev-vdW-DF2": 773.0}, {"member": "Co(acac)3", "note": "No temperature can be given in rev-vdW-DF2, r²SCAN+rVV10, optB88-vdW and RPBE. The precursor's carbon has no sink in the model's main runs, so any that stays shuts the face, and limits the growth by assumption. A lack of deposition by the precursor alone, or a window's upper end, is therefore no sign that it's stable. In the other limit, if its carbon can also become graphite with no barrier, which may be too easy, the precursor alone first goes on depositing at 325 °C in rev-vdW-DF2. Only bare C atoms and chains become graphite, so any other fragments can jam the face, and delay that by over 100 K."}, {"member": "Co(iPr-amd)2", "note": "No temperature can be given in r²SCAN+rVV10 and RPBE. Any metal from the precursor by itself grows at this compound face's rates, though it would soon cover the face, so such growth may be false. As the precursor lands, a ligand already lets go of much of its hold on the metal, so its binding includes that, and its first barriers aren't those of the whole molecule. Whether a search finds such a form is partly chance, and can make similar precursors' binding differ by over 2 eV. The precursor's carbon has no sink in the model's main runs, so any that stays shuts the face, and limits the growth by assumption. A lack of deposition by the precursor alone, or a window's upper end, is therefore no sign that it's stable. In the other limit, if its carbon can also become graphite with no barrier, which may be too easy, the precursor alone first goes on depositing at 100 °C in rev-vdW-DF2. Only bare C atoms and chains become graphite, so any other fragments can jam the face, and delay that by over 100 K. Each functional takes free Co(iPr-amd)2 at its own lowest spin, with 1 unpaired electron in rev-vdW-DF2, but 3 in r²SCAN+rVV10 and 3 in RPBE. On the face they all began from rev-vdW-DF2's spin, so one that favours another may bind it too weakly, by up to several tenths of an eV.", "rev-vdW-DF2": 373.0, "optB88-vdW": 598.0}, {"member": "Co(iPr-dad)2", "note": "No temperature can be given in rev-vdW-DF2, r²SCAN+rVV10, optB88-vdW and RPBE. With shared crowding, 898 K. At 650 °C in optB88-vdW the deposit rises in step with the precursor's dose, though the precursor alone deposits almost nothing. That run has only the shared steps, and may crowd the precursor's own O, N or Si differently, so either result may be false. The precursor's carbon has no sink in the model's main runs, so any that stays shuts the face, and limits the growth by assumption. A lack of deposition by the precursor alone, or a window's upper end, is therefore no sign that it's stable. In the other limit, if its carbon can also become graphite with no barrier, which may be too easy, the precursor alone first goes on depositing at 275 °C in rev-vdW-DF2. Only bare C atoms and chains become graphite, so any other fragments can jam the face, and delay that by over 100 K."}, {"member": "Co(tmeda)Cl2", "note": "No temperature can be given in r²SCAN+rVV10 and RPBE. Any metal from the precursor by itself grows at this compound face's rates, though it would soon cover the face, so such growth may be false. As the precursor lands, a ligand already lets go of much of its hold on the metal, so its binding includes that, and its first barriers aren't those of the whole molecule. Whether a search finds such a form is partly chance, and can make similar precursors' binding differ by over 2 eV. The precursor's carbon has no sink in the model's main runs, so any that stays shuts the face, and limits the growth by assumption. A lack of deposition by the precursor alone, or a window's upper end, is therefore no sign that it's stable. In the other limit, if its carbon can also become graphite with no barrier, which may be too easy, the precursor alone first goes on depositing at 525 °C in rev-vdW-DF2. Only bare C atoms and chains become graphite, so any other fragments can jam the face, and delay that by over 100 K.", "rev-vdW-DF2": 798.0, "optB88-vdW": 823.0}, {"member": "Co2(CO)8", "note": "Perhaps lower in RPBE. Any metal from the precursor by itself grows at this compound face's rates, though it would soon cover the face, so such growth may be false. The precursor's carbon has no sink in the model's main runs, so any that stays shuts the face, and limits the growth by assumption. A lack of deposition by the precursor alone, or a window's upper end, is therefore no sign that it's stable. In the other limit, if its carbon can also become graphite with no barrier, which may be too easy, the precursor alone first goes on depositing at 125 °C in rev-vdW-DF2. Only bare C atoms and chains become graphite, so any other fragments can jam the face, and delay that by over 100 K.", "rev-vdW-DF2": 398.0, "optB88-vdW": 398.0, "RPBE": 323.0}, {"member": "CoCl2", "note": "None up to 923 K in r²SCAN+rVV10 and RPBE. For this halide the functionals may err downhill. rev-vdW-DF2's enthalpy of 1/2 [CoCl2]2(g) → Co(s) + Cl2(g) at 25 °C is 0.99 eV, 40% under ωB97M-V's 1.66 (which uses the metal's measured sublimation), and optB88-vdW's is near it. So their growth, above all by the precursor alone, may be false or begin too cold. Any metal from the precursor by itself grows at this compound face's rates, though it would soon cover the face, so such growth may be false. In rev-vdW-DF2 CoCl2's dose is over 10,000 times its vapour pressure at 50 to 225 °C, so it would probably just condense there. The model doesn't let it, so any growth there may be false.", "optB88-vdW": 648.0}, {"member": "CoCp(CO)2", "note": "No temperature can be given in r²SCAN+rVV10 and RPBE. With shared crowding, 748 K. Any metal from the precursor by itself grows at this compound face's rates, though it would soon cover the face, so such growth may be false. The precursor's carbon has no sink in the model's main runs, so any that stays shuts the face, and limits the growth by assumption. A lack of deposition by the precursor alone, or a window's upper end, is therefore no sign that it's stable. In the other limit, if its carbon can also become graphite with no barrier, which may be too easy, the precursor alone first goes on depositing at 425 °C in rev-vdW-DF2. Only bare C atoms and chains become graphite, so any other fragments can jam the face, and delay that by over 100 K.", "rev-vdW-DF2": 848.0, "optB88-vdW": 748.0}, {"member": "CoCp2", "note": "No temperature can be given in rev-vdW-DF2, r²SCAN+rVV10 and RPBE. With shared crowding, 723 K. Any metal from the precursor by itself grows at this compound face's rates, though it would soon cover the face, so such growth may be false. The precursor's carbon has no sink in the model's main runs, so any that stays shuts the face, and limits the growth by assumption. A lack of deposition by the precursor alone, or a window's upper end, is therefore no sign that it's stable. In the other limit, if its carbon can also become graphite with no barrier, which may be too easy, the precursor alone first goes on depositing at 400 °C in rev-vdW-DF2. Only bare C atoms and chains become graphite, so any other fragments can jam the face, and delay that by over 100 K.", "optB88-vdW": 798.0}, {"member": "CoH(PF3)4", "note": "None up to 923 K in RPBE. With shared crowding, 873 K. Any metal from the precursor by itself grows at this compound face's rates, though it would soon cover the face, so such growth may be false.", "rev-vdW-DF2": 823.0, "optB88-vdW": 748.0}]}, {"quantity": "the lowest temperature at which one dose of the precursor by itself leaves a C atom a nm² in broken ligands, in K", "methods_and_checks": ["Our own mean-field simulations of thermal ALD on one face of the film, every 25 °C from 50 to 650 °C, with rate constants from plane-wave DFT: rev-vdW-DF2's structures and vibrations, and each functional's single points. Doses are 10 Pa of the precursor for 2 s and 100 Pa of each co-reactant for 10 s. optB88-vdW is close kin to rev-vdW-DF2, and RPBE has no dispersion, which can give a molecule a false barrier to landing. The model has only the film's own surface and buries free carbon only where a quantity says so, so it can miss the decomposition that ends a real window. It assumes that by-products never return, so that an uphill cycle can run, that a dose of Si or B limits itself, and that just one layer of a compound film can react in a cycle, and mixes freely. It also assumes that H and a co-reactant's own species don't crowd the precursor's, though in DFT's layers they do. Many windows rest on that, so a note gives rev-vdW-DF2's value with shared crowding where it differs. Each cycle has its own list of steps, whose choice can change a carbon-bearing precursor's growth hundreds of times, and decide whether there is any. A full layer can jam, since a step's products need their whole size in it, which can give a false lack of growth. Growth can be very sensitive to those sizes: making one residue 7% smaller cut one cycle's a hundredfold, and giving fragments that differ only in H their own sizes, in place of one, moved some onsets by over 200 K, in several functionals alike. Growth counts as the film's where it's near its composition, the precursor doesn't go on depositing with its residues, and no one foreign solid stays favoured, with over one atom a nm² of its foreign elements on the face, through all the doses (in unlimited growth, the precursor's) of the last cycle, or of most of the last ones where they swing. One usually is after some dose, so a real film may be impure. Growth doesn't count as self-limited where a longer dose of the precursor, or of a co-reactant with Al or Zn, was found to raise the deposit steeply, to several layers. All four functionals put every checked deposition from a halide, a carbonyl or RuO4 too far uphill, by about half of its enthalpy's mean size, so a lack of growth, or etching, may be false even where they agree. This model missed our pass mark against published processes (70% of each outcome right, and temperatures within 50 K, better than guessing their median and 75% in order). So did an earlier version, whose cases guided its changes. It ran at its own doses, on flat faces, and is fitted to no case, but wasn't built blind to any. Growth counted, self-limited or not, at any temperature that the paper tried, unless one foreign solid stayed favoured. The figures are rev-vdW-DF2's. Its new cases are too few for a pass. Of 6 processes that grew the metal, it grew it in 3, but all of those are just old cases with one more dose. In 6 that grew an oxide or a nitride, it grew no metal, but nothing else either. For 7 precursors, its temperatures of decomposition were a mean 219 K from the published ones (42% of the absolute temperature; +162 K with its sign), or 120 K (23%; +40 K) if their carbon can become graphite, against 85 K for guessing their median. Many of the published ones are only upper bounds, and one is disputed. On the old cases, which are no test of the changes, it grew the metal in 19 of the 24 that did (RPBE in 4, and rev-vdW-DF2 in 2 if every adsorbate crowds every other), and wrongly in 3 of the 11 that didn't. It was off by 78 K (16%; +58 K) in 18 lowest reported temperatures of growth, against 47 K for guessing, and by 267 K (50%; +255 K) in 8 of decomposition, or 126 K (24%; +37 K) with graphite, against 86 K. Temperatures outside 50 to 650 °C count as those ends, and without graphite 9 of the 15 precursors didn't decompose below 650 °C. Most of the processes that grew the metal burn the ligands of Ru, Rh or Ir, and none confirms the model's growth from a chloride, or of a silicide or an aluminide. The model also missed our pass mark on published processes for Co, Cu, Ni, Pt, W and four nitrides, with no silicide or aluminide among them. They were listed beforehand, but the model was then changed after runs on closely related cycles, and a few weren't calculated. In rev-vdW-DF2 it grew the metal in 13 of 15 that did (7 if every adsorbate crowds every other, and 4 in RPBE), though two of those were only a Cu precursor's own decomposition. The count stayed at 13 until more of nitrogen's steps were added, which made it 14, but that came after these results had been seen, so the gain is no test. It grew the metal in just 2 of 12 more that had been set aside as poorer tests. It grew a conducting nitride in 2 of 10 that did, and only from 450 °C. Of 28 that gave an oxide, another nitride or nothing, it wrongly grew the conductor in 11 (4 with that crowding), and nothing in 14. With O₂ or O₃ as the only co-reactant, all 12 processes of Co, Cu, Ni and W really gave oxides, but it gave the metal in 7. It was off by a mean 122 K (23% of the absolute temperature; +89 K with its sign) in 11 lowest reported temperatures of growth, most of all on the nitrides, against 79 K for guessing their median. In 11 temperatures of decomposition, many only bounds and none on Cu or Ni, it was off by 264 K (51%; +264 K), or 135 K (26%; +84 K) with graphite, against 66 K. Those figures count as 650 °C the 2 that didn't grow below that, and the 7 that didn't decompose (1 with graphite)."], "members": [{"member": "Co(CH2CHCH2)(CO)3", "note": "Any metal from the precursor by itself grows at this compound face's rates, though it would soon cover the face, so such growth may be false. The precursor's carbon has no sink in the model's main runs, so any that stays shuts the face, and limits the growth by assumption. A lack of deposition by the precursor alone, or a window's upper end, is therefore no sign that it's stable. In the other limit, if its carbon can also become graphite with no barrier, which may be too easy, the precursor alone first goes on depositing at 200 °C in rev-vdW-DF2. Only bare C atoms and chains become graphite, so any other fragments can jam the face, and delay that by over 100 K.", "rev-vdW-DF2": 398.0, "r²SCAN+rVV10": 423.0, "optB88-vdW": 398.0, "RPBE": 398.0}, {"member": "Co(CO)3(NO)", "note": "None up to 923 K in rev-vdW-DF2, r²SCAN+rVV10, optB88-vdW and RPBE. Any metal from the precursor by itself grows at this compound face's rates, though it would soon cover the face, so such growth may be false. The precursor's carbon has no sink in the model's main runs, so any that stays shuts the face, and limits the growth by assumption. A lack of deposition by the precursor alone, or a window's upper end, is therefore no sign that it's stable. In the other limit, if its carbon can also become graphite with no barrier, which may be too easy, the precursor alone first goes on depositing at 200 °C in rev-vdW-DF2. Only bare C atoms and chains become graphite, so any other fragments can jam the face, and delay that by over 100 K. Near or below the simulated amounts of N* and O*, DFT's layers rebuild the face or react, so their saturation is unsure, and a real face may go on reacting."}, {"member": "Co(Me-amd)2", "note": "Perhaps lower in rev-vdW-DF2, r²SCAN+rVV10 and optB88-vdW. Any metal from the precursor by itself grows at this compound face's rates, though it would soon cover the face, so such growth may be false. As the precursor lands, a ligand already lets go of much of its hold on the metal, so its binding includes that, and its first barriers aren't those of the whole molecule. Whether a search finds such a form is partly chance, and can make similar precursors' binding differ by over 2 eV. The precursor's carbon has no sink in the model's main runs, so any that stays shuts the face, and limits the growth by assumption. A lack of deposition by the precursor alone, or a window's upper end, is therefore no sign that it's stable. In the other limit, if its carbon can also become graphite with no barrier, which may be too easy, the precursor alone first goes on depositing at 50 °C in rev-vdW-DF2. Only bare C atoms and chains become graphite, so any other fragments can jam the face, and delay that by over 100 K. Each functional takes free Co(Me-amd)2 at its own lowest spin, with 1 unpaired electron in rev-vdW-DF2, but 3 in r²SCAN+rVV10. On the face they all began from rev-vdW-DF2's spin, so one that favours another may bind it too weakly, by up to several tenths of an eV.", "rev-vdW-DF2": 323.0, "r²SCAN+rVV10": 323.0, "optB88-vdW": 323.0, "RPBE": 348.0}, {"member": "Co(acac)2", "note": "None up to 923 K in RPBE. Perhaps lower in rev-vdW-DF2, r²SCAN+rVV10 and optB88-vdW. Any metal from the precursor by itself grows at this compound face's rates, though it would soon cover the face, so such growth may be false. The precursor's carbon has no sink in the model's main runs, so any that stays shuts the face, and limits the growth by assumption. A lack of deposition by the precursor alone, or a window's upper end, is therefore no sign that it's stable. In the other limit, if its carbon can also become graphite with no barrier, which may be too easy, the precursor alone still stops up to 650 °C in rev-vdW-DF2. Other residues, or fragments that don't reach bare C, can still shut the face, so that is no sign of stability either. Each functional takes free Co(acac)2 at its own lowest spin, with 1 unpaired electron in rev-vdW-DF2, but 3 in r²SCAN+rVV10. On the face they all began from rev-vdW-DF2's spin, so one that favours another may bind it too weakly, by up to several tenths of an eV.", "rev-vdW-DF2": 323.0, "r²SCAN+rVV10": 323.0, "optB88-vdW": 323.0}, {"member": "Co(acac)3", "note": "None up to 923 K in RPBE. Perhaps lower in rev-vdW-DF2, r²SCAN+rVV10 and optB88-vdW. The precursor's carbon has no sink in the model's main runs, so any that stays shuts the face, and limits the growth by assumption. A lack of deposition by the precursor alone, or a window's upper end, is therefore no sign that it's stable. In the other limit, if its carbon can also become graphite with no barrier, which may be too easy, the precursor alone first goes on depositing at 325 °C in rev-vdW-DF2. Only bare C atoms and chains become graphite, so any other fragments can jam the face, and delay that by over 100 K.", "rev-vdW-DF2": 323.0, "r²SCAN+rVV10": 323.0, "optB88-vdW": 323.0}, {"member": "Co(iPr-amd)2", "note": "None up to 923 K in RPBE. Perhaps lower in rev-vdW-DF2, r²SCAN+rVV10 and optB88-vdW. Any metal from the precursor by itself grows at this compound face's rates, though it would soon cover the face, so such growth may be false. As the precursor lands, a ligand already lets go of much of its hold on the metal, so its binding includes that, and its first barriers aren't those of the whole molecule. Whether a search finds such a form is partly chance, and can make similar precursors' binding differ by over 2 eV. The precursor's carbon has no sink in the model's main runs, so any that stays shuts the face, and limits the growth by assumption. A lack of deposition by the precursor alone, or a window's upper end, is therefore no sign that it's stable. In the other limit, if its carbon can also become graphite with no barrier, which may be too easy, the precursor alone first goes on depositing at 100 °C in rev-vdW-DF2. Only bare C atoms and chains become graphite, so any other fragments can jam the face, and delay that by over 100 K. Each functional takes free Co(iPr-amd)2 at its own lowest spin, with 1 unpaired electron in rev-vdW-DF2, but 3 in r²SCAN+rVV10 and 3 in RPBE. On the face they all began from rev-vdW-DF2's spin, so one that favours another may bind it too weakly, by up to several tenths of an eV.", "rev-vdW-DF2": 323.0, "r²SCAN+rVV10": 323.0, "optB88-vdW": 323.0}, {"member": "Co(iPr-dad)2", "note": "None up to 923 K in RPBE. Perhaps lower in rev-vdW-DF2, r²SCAN+rVV10 and optB88-vdW. At 650 °C in optB88-vdW the deposit rises in step with the precursor's dose, though the precursor alone deposits almost nothing. That run has only the shared steps, and may crowd the precursor's own O, N or Si differently, so either result may be false. The precursor's carbon has no sink in the model's main runs, so any that stays shuts the face, and limits the growth by assumption. A lack of deposition by the precursor alone, or a window's upper end, is therefore no sign that it's stable. In the other limit, if its carbon can also become graphite with no barrier, which may be too easy, the precursor alone first goes on depositing at 275 °C in rev-vdW-DF2. Only bare C atoms and chains become graphite, so any other fragments can jam the face, and delay that by over 100 K.", "rev-vdW-DF2": 323.0, "r²SCAN+rVV10": 323.0, "optB88-vdW": 323.0}, {"member": "Co(tmeda)Cl2", "note": "None up to 923 K in RPBE. Any metal from the precursor by itself grows at this compound face's rates, though it would soon cover the face, so such growth may be false. As the precursor lands, a ligand already lets go of much of its hold on the metal, so its binding includes that, and its first barriers aren't those of the whole molecule. Whether a search finds such a form is partly chance, and can make similar precursors' binding differ by over 2 eV. The precursor's carbon has no sink in the model's main runs, so any that stays shuts the face, and limits the growth by assumption. A lack of deposition by the precursor alone, or a window's upper end, is therefore no sign that it's stable. In the other limit, if its carbon can also become graphite with no barrier, which may be too easy, the precursor alone first goes on depositing at 525 °C in rev-vdW-DF2. Only bare C atoms and chains become graphite, so any other fragments can jam the face, and delay that by over 100 K.", "rev-vdW-DF2": 423.0, "optB88-vdW": 473.0}, {"member": "Co2(CO)8", "note": "None up to 923 K in rev-vdW-DF2, r²SCAN+rVV10, optB88-vdW and RPBE. Any metal from the precursor by itself grows at this compound face's rates, though it would soon cover the face, so such growth may be false. The precursor's carbon has no sink in the model's main runs, so any that stays shuts the face, and limits the growth by assumption. A lack of deposition by the precursor alone, or a window's upper end, is therefore no sign that it's stable. In the other limit, if its carbon can also become graphite with no barrier, which may be too easy, the precursor alone first goes on depositing at 125 °C in rev-vdW-DF2. Only bare C atoms and chains become graphite, so any other fragments can jam the face, and delay that by over 100 K."}, {"member": "CoCp(CO)2", "note": "Perhaps lower in rev-vdW-DF2, r²SCAN+rVV10, optB88-vdW and RPBE. Any metal from the precursor by itself grows at this compound face's rates, though it would soon cover the face, so such growth may be false. The precursor's carbon has no sink in the model's main runs, so any that stays shuts the face, and limits the growth by assumption. A lack of deposition by the precursor alone, or a window's upper end, is therefore no sign that it's stable. In the other limit, if its carbon can also become graphite with no barrier, which may be too easy, the precursor alone first goes on depositing at 425 °C in rev-vdW-DF2. Only bare C atoms and chains become graphite, so any other fragments can jam the face, and delay that by over 100 K.", "rev-vdW-DF2": 323.0, "r²SCAN+rVV10": 323.0, "optB88-vdW": 323.0, "RPBE": 323.0}, {"member": "CoCp2", "note": "Perhaps lower in rev-vdW-DF2, r²SCAN+rVV10 and optB88-vdW. Any metal from the precursor by itself grows at this compound face's rates, though it would soon cover the face, so such growth may be false. The precursor's carbon has no sink in the model's main runs, so any that stays shuts the face, and limits the growth by assumption. A lack of deposition by the precursor alone, or a window's upper end, is therefore no sign that it's stable. In the other limit, if its carbon can also become graphite with no barrier, which may be too easy, the precursor alone first goes on depositing at 400 °C in rev-vdW-DF2. Only bare C atoms and chains become graphite, so any other fragments can jam the face, and delay that by over 100 K.", "rev-vdW-DF2": 323.0, "r²SCAN+rVV10": 323.0, "optB88-vdW": 323.0, "RPBE": 848.0}]}, {"quantity": "the lowest temperature at which the precursor by itself goes on depositing if its carbon can also become graphite with no barrier, in K", "methods_and_checks": ["Our own mean-field simulations of thermal ALD on one face of the film, every 25 °C from 50 to 650 °C, with rate constants from plane-wave DFT: rev-vdW-DF2's structures and vibrations, and each functional's single points. Doses are 10 Pa of the precursor for 2 s and 100 Pa of each co-reactant for 10 s. optB88-vdW is close kin to rev-vdW-DF2, and RPBE has no dispersion, which can give a molecule a false barrier to landing. The model has only the film's own surface and buries free carbon only where a quantity says so, so it can miss the decomposition that ends a real window. It assumes that by-products never return, so that an uphill cycle can run, that a dose of Si or B limits itself, and that just one layer of a compound film can react in a cycle, and mixes freely. It also assumes that H and a co-reactant's own species don't crowd the precursor's, though in DFT's layers they do. Many windows rest on that, so a note gives rev-vdW-DF2's value with shared crowding where it differs. Each cycle has its own list of steps, whose choice can change a carbon-bearing precursor's growth hundreds of times, and decide whether there is any. A full layer can jam, since a step's products need their whole size in it, which can give a false lack of growth. Growth can be very sensitive to those sizes: making one residue 7% smaller cut one cycle's a hundredfold, and giving fragments that differ only in H their own sizes, in place of one, moved some onsets by over 200 K, in several functionals alike. Growth counts as the film's where it's near its composition, the precursor doesn't go on depositing with its residues, and no one foreign solid stays favoured, with over one atom a nm² of its foreign elements on the face, through all the doses (in unlimited growth, the precursor's) of the last cycle, or of most of the last ones where they swing. One usually is after some dose, so a real film may be impure. Growth doesn't count as self-limited where a longer dose of the precursor, or of a co-reactant with Al or Zn, was found to raise the deposit steeply, to several layers. All four functionals put every checked deposition from a halide, a carbonyl or RuO4 too far uphill, by about half of its enthalpy's mean size, so a lack of growth, or etching, may be false even where they agree. This model missed our pass mark against published processes (70% of each outcome right, and temperatures within 50 K, better than guessing their median and 75% in order). So did an earlier version, whose cases guided its changes. It ran at its own doses, on flat faces, and is fitted to no case, but wasn't built blind to any. Growth counted, self-limited or not, at any temperature that the paper tried, unless one foreign solid stayed favoured. The figures are rev-vdW-DF2's. Its new cases are too few for a pass. Of 6 processes that grew the metal, it grew it in 3, but all of those are just old cases with one more dose. In 6 that grew an oxide or a nitride, it grew no metal, but nothing else either. For 7 precursors, its temperatures of decomposition were a mean 219 K from the published ones (42% of the absolute temperature; +162 K with its sign), or 120 K (23%; +40 K) if their carbon can become graphite, against 85 K for guessing their median. Many of the published ones are only upper bounds, and one is disputed. On the old cases, which are no test of the changes, it grew the metal in 19 of the 24 that did (RPBE in 4, and rev-vdW-DF2 in 2 if every adsorbate crowds every other), and wrongly in 3 of the 11 that didn't. It was off by 78 K (16%; +58 K) in 18 lowest reported temperatures of growth, against 47 K for guessing, and by 267 K (50%; +255 K) in 8 of decomposition, or 126 K (24%; +37 K) with graphite, against 86 K. Temperatures outside 50 to 650 °C count as those ends, and without graphite 9 of the 15 precursors didn't decompose below 650 °C. Most of the processes that grew the metal burn the ligands of Ru, Rh or Ir, and none confirms the model's growth from a chloride, or of a silicide or an aluminide. The model also missed our pass mark on published processes for Co, Cu, Ni, Pt, W and four nitrides, with no silicide or aluminide among them. They were listed beforehand, but the model was then changed after runs on closely related cycles, and a few weren't calculated. In rev-vdW-DF2 it grew the metal in 13 of 15 that did (7 if every adsorbate crowds every other, and 4 in RPBE), though two of those were only a Cu precursor's own decomposition. The count stayed at 13 until more of nitrogen's steps were added, which made it 14, but that came after these results had been seen, so the gain is no test. It grew the metal in just 2 of 12 more that had been set aside as poorer tests. It grew a conducting nitride in 2 of 10 that did, and only from 450 °C. Of 28 that gave an oxide, another nitride or nothing, it wrongly grew the conductor in 11 (4 with that crowding), and nothing in 14. With O₂ or O₃ as the only co-reactant, all 12 processes of Co, Cu, Ni and W really gave oxides, but it gave the metal in 7. It was off by a mean 122 K (23% of the absolute temperature; +89 K with its sign) in 11 lowest reported temperatures of growth, most of all on the nitrides, against 79 K for guessing their median. In 11 temperatures of decomposition, many only bounds and none on Cu or Ni, it was off by 264 K (51%; +264 K), or 135 K (26%; +84 K) with graphite, against 66 K. Those figures count as 650 °C the 2 that didn't grow below that, and the 7 that didn't decompose (1 with graphite)."], "members": [{"member": "Co(CH2CHCH2)(CO)3", "note": "Any metal from the precursor by itself grows at this compound face's rates, though it would soon cover the face, so such growth may be false. The precursor's carbon has no sink in the model's main runs, so any that stays shuts the face, and limits the growth by assumption. A lack of deposition by the precursor alone, or a window's upper end, is therefore no sign that it's stable. In the other limit, if its carbon can also become graphite with no barrier, which may be too easy, the precursor alone first goes on depositing at 200 °C in rev-vdW-DF2. Only bare C atoms and chains become graphite, so any other fragments can jam the face, and delay that by over 100 K.", "rev-vdW-DF2": 473.0, "optB88-vdW": 473.0, "RPBE": 523.0}, {"member": "Co(CO)3(NO)", "note": "Any metal from the precursor by itself grows at this compound face's rates, though it would soon cover the face, so such growth may be false. The precursor's carbon has no sink in the model's main runs, so any that stays shuts the face, and limits the growth by assumption. A lack of deposition by the precursor alone, or a window's upper end, is therefore no sign that it's stable. In the other limit, if its carbon can also become graphite with no barrier, which may be too easy, the precursor alone first goes on depositing at 200 °C in rev-vdW-DF2. Only bare C atoms and chains become graphite, so any other fragments can jam the face, and delay that by over 100 K. Near or below the simulated amounts of N* and O*, DFT's layers rebuild the face or react, so their saturation is unsure, and a real face may go on reacting.", "rev-vdW-DF2": 473.0, "r²SCAN+rVV10": 473.0, "RPBE": 598.0}, {"member": "Co(Me-amd)2", "note": "Perhaps lower in rev-vdW-DF2, optB88-vdW and RPBE. With shared crowding, 348 K. Any metal from the precursor by itself grows at this compound face's rates, though it would soon cover the face, so such growth may be false. As the precursor lands, a ligand already lets go of much of its hold on the metal, so its binding includes that, and its first barriers aren't those of the whole molecule. Whether a search finds such a form is partly chance, and can make similar precursors' binding differ by over 2 eV. The precursor's carbon has no sink in the model's main runs, so any that stays shuts the face, and limits the growth by assumption. A lack of deposition by the precursor alone, or a window's upper end, is therefore no sign that it's stable. In the other limit, if its carbon can also become graphite with no barrier, which may be too easy, the precursor alone first goes on depositing at 50 °C in rev-vdW-DF2. Only bare C atoms and chains become graphite, so any other fragments can jam the face, and delay that by over 100 K. Each functional takes free Co(Me-amd)2 at its own lowest spin, with 1 unpaired electron in rev-vdW-DF2, but 3 in r²SCAN+rVV10. On the face they all began from rev-vdW-DF2's spin, so one that favours another may bind it too weakly, by up to several tenths of an eV.", "rev-vdW-DF2": 323.0, "r²SCAN+rVV10": 423.0, "optB88-vdW": 323.0, "RPBE": 323.0}, {"member": "Co(acac)2", "note": "No temperature can be given in rev-vdW-DF2, r²SCAN+rVV10, optB88-vdW and RPBE. With shared crowding, 598 K. Any metal from the precursor by itself grows at this compound face's rates, though it would soon cover the face, so such growth may be false. The precursor's carbon has no sink in the model's main runs, so any that stays shuts the face, and limits the growth by assumption. A lack of deposition by the precursor alone, or a window's upper end, is therefore no sign that it's stable. In the other limit, if its carbon can also become graphite with no barrier, which may be too easy, the precursor alone still stops up to 650 °C in rev-vdW-DF2. Other residues, or fragments that don't reach bare C, can still shut the face, so that is no sign of stability either. Each functional takes free Co(acac)2 at its own lowest spin, with 1 unpaired electron in rev-vdW-DF2, but 3 in r²SCAN+rVV10. On the face they all began from rev-vdW-DF2's spin, so one that favours another may bind it too weakly, by up to several tenths of an eV."}, {"member": "Co(acac)3", "note": "No temperature can be given in RPBE. The precursor's carbon has no sink in the model's main runs, so any that stays shuts the face, and limits the growth by assumption. A lack of deposition by the precursor alone, or a window's upper end, is therefore no sign that it's stable. In the other limit, if its carbon can also become graphite with no barrier, which may be too easy, the precursor alone first goes on depositing at 325 °C in rev-vdW-DF2. Only bare C atoms and chains become graphite, so any other fragments can jam the face, and delay that by over 100 K.", "rev-vdW-DF2": 598.0, "r²SCAN+rVV10": 923.0, "optB88-vdW": 923.0}, {"member": "Co(iPr-amd)2", "note": "No temperature can be given in RPBE. Any metal from the precursor by itself grows at this compound face's rates, though it would soon cover the face, so such growth may be false. As the precursor lands, a ligand already lets go of much of its hold on the metal, so its binding includes that, and its first barriers aren't those of the whole molecule. Whether a search finds such a form is partly chance, and can make similar precursors' binding differ by over 2 eV. The precursor's carbon has no sink in the model's main runs, so any that stays shuts the face, and limits the growth by assumption. A lack of deposition by the precursor alone, or a window's upper end, is therefore no sign that it's stable. In the other limit, if its carbon can also become graphite with no barrier, which may be too easy, the precursor alone first goes on depositing at 100 °C in rev-vdW-DF2. Only bare C atoms and chains become graphite, so any other fragments can jam the face, and delay that by over 100 K. Each functional takes free Co(iPr-amd)2 at its own lowest spin, with 1 unpaired electron in rev-vdW-DF2, but 3 in r²SCAN+rVV10 and 3 in RPBE. On the face they all began from rev-vdW-DF2's spin, so one that favours another may bind it too weakly, by up to several tenths of an eV.", "rev-vdW-DF2": 373.0, "optB88-vdW": 598.0}, {"member": "Co(iPr-dad)2", "note": "No temperature can be given in RPBE. At 650 °C in optB88-vdW the deposit rises in step with the precursor's dose, though the precursor alone deposits almost nothing. That run has only the shared steps, and may crowd the precursor's own O, N or Si differently, so either result may be false. The precursor's carbon has no sink in the model's main runs, so any that stays shuts the face, and limits the growth by assumption. A lack of deposition by the precursor alone, or a window's upper end, is therefore no sign that it's stable. In the other limit, if its carbon can also become graphite with no barrier, which may be too easy, the precursor alone first goes on depositing at 275 °C in rev-vdW-DF2. Only bare C atoms and chains become graphite, so any other fragments can jam the face, and delay that by over 100 K.", "rev-vdW-DF2": 548.0, "r²SCAN+rVV10": 573.0, "optB88-vdW": 573.0}, {"member": "Co(tmeda)Cl2", "note": "Any metal from the precursor by itself grows at this compound face's rates, though it would soon cover the face, so such growth may be false. As the precursor lands, a ligand already lets go of much of its hold on the metal, so its binding includes that, and its first barriers aren't those of the whole molecule. Whether a search finds such a form is partly chance, and can make similar precursors' binding differ by over 2 eV. The precursor's carbon has no sink in the model's main runs, so any that stays shuts the face, and limits the growth by assumption. A lack of deposition by the precursor alone, or a window's upper end, is therefore no sign that it's stable. In the other limit, if its carbon can also become graphite with no barrier, which may be too easy, the precursor alone first goes on depositing at 525 °C in rev-vdW-DF2. Only bare C atoms and chains become graphite, so any other fragments can jam the face, and delay that by over 100 K.", "rev-vdW-DF2": 798.0, "r²SCAN+rVV10": 773.0, "optB88-vdW": 823.0, "RPBE": 873.0}, {"member": "Co2(CO)8", "note": "Perhaps lower in RPBE. Any metal from the precursor by itself grows at this compound face's rates, though it would soon cover the face, so such growth may be false. The precursor's carbon has no sink in the model's main runs, so any that stays shuts the face, and limits the growth by assumption. A lack of deposition by the precursor alone, or a window's upper end, is therefore no sign that it's stable. In the other limit, if its carbon can also become graphite with no barrier, which may be too easy, the precursor alone first goes on depositing at 125 °C in rev-vdW-DF2. Only bare C atoms and chains become graphite, so any other fragments can jam the face, and delay that by over 100 K.", "rev-vdW-DF2": 398.0, "r²SCAN+rVV10": 398.0, "optB88-vdW": 398.0, "RPBE": 323.0}, {"member": "CoCp(CO)2", "note": "Any metal from the precursor by itself grows at this compound face's rates, though it would soon cover the face, so such growth may be false. The precursor's carbon has no sink in the model's main runs, so any that stays shuts the face, and limits the growth by assumption. A lack of deposition by the precursor alone, or a window's upper end, is therefore no sign that it's stable. In the other limit, if its carbon can also become graphite with no barrier, which may be too easy, the precursor alone first goes on depositing at 425 °C in rev-vdW-DF2. Only bare C atoms and chains become graphite, so any other fragments can jam the face, and delay that by over 100 K.", "rev-vdW-DF2": 698.0, "r²SCAN+rVV10": 723.0, "optB88-vdW": 673.0, "RPBE": 598.0}, {"member": "CoCp2", "note": "With shared crowding, 648 K. Any metal from the precursor by itself grows at this compound face's rates, though it would soon cover the face, so such growth may be false. The precursor's carbon has no sink in the model's main runs, so any that stays shuts the face, and limits the growth by assumption. A lack of deposition by the precursor alone, or a window's upper end, is therefore no sign that it's stable. In the other limit, if its carbon can also become graphite with no barrier, which may be too easy, the precursor alone first goes on depositing at 400 °C in rev-vdW-DF2. Only bare C atoms and chains become graphite, so any other fragments can jam the face, and delay that by over 100 K.", "rev-vdW-DF2": 673.0, "r²SCAN+rVV10": 723.0, "optB88-vdW": 648.0, "RPBE": 923.0}]}, {"quantity": "the width of the film's window of self-limited growth up to 400 °C, in K (25 for each temperature in it)", "methods_and_checks": ["Our own mean-field simulations of thermal ALD on one face of the film, every 25 °C from 50 to 650 °C, with rate constants from plane-wave DFT: rev-vdW-DF2's structures and vibrations, and each functional's single points. Doses are 10 Pa of the precursor for 2 s and 100 Pa of each co-reactant for 10 s. optB88-vdW is close kin to rev-vdW-DF2, and RPBE has no dispersion, which can give a molecule a false barrier to landing. The model has only the film's own surface and buries free carbon only where a quantity says so, so it can miss the decomposition that ends a real window. It assumes that by-products never return, so that an uphill cycle can run, that a dose of Si or B limits itself, and that just one layer of a compound film can react in a cycle, and mixes freely. It also assumes that H and a co-reactant's own species don't crowd the precursor's, though in DFT's layers they do. Many windows rest on that, so a note gives rev-vdW-DF2's value with shared crowding where it differs. Each cycle has its own list of steps, whose choice can change a carbon-bearing precursor's growth hundreds of times, and decide whether there is any. A full layer can jam, since a step's products need their whole size in it, which can give a false lack of growth. Growth can be very sensitive to those sizes: making one residue 7% smaller cut one cycle's a hundredfold, and giving fragments that differ only in H their own sizes, in place of one, moved some onsets by over 200 K, in several functionals alike. Growth counts as the film's where it's near its composition, the precursor doesn't go on depositing with its residues, and no one foreign solid stays favoured, with over one atom a nm² of its foreign elements on the face, through all the doses (in unlimited growth, the precursor's) of the last cycle, or of most of the last ones where they swing. One usually is after some dose, so a real film may be impure. Growth doesn't count as self-limited where a longer dose of the precursor, or of a co-reactant with Al or Zn, was found to raise the deposit steeply, to several layers. All four functionals put every checked deposition from a halide, a carbonyl or RuO4 too far uphill, by about half of its enthalpy's mean size, so a lack of growth, or etching, may be false even where they agree. This model missed our pass mark against published processes (70% of each outcome right, and temperatures within 50 K, better than guessing their median and 75% in order). So did an earlier version, whose cases guided its changes. It ran at its own doses, on flat faces, and is fitted to no case, but wasn't built blind to any. Growth counted, self-limited or not, at any temperature that the paper tried, unless one foreign solid stayed favoured. The figures are rev-vdW-DF2's. Its new cases are too few for a pass. Of 6 processes that grew the metal, it grew it in 3, but all of those are just old cases with one more dose. In 6 that grew an oxide or a nitride, it grew no metal, but nothing else either. For 7 precursors, its temperatures of decomposition were a mean 219 K from the published ones (42% of the absolute temperature; +162 K with its sign), or 120 K (23%; +40 K) if their carbon can become graphite, against 85 K for guessing their median. Many of the published ones are only upper bounds, and one is disputed. On the old cases, which are no test of the changes, it grew the metal in 19 of the 24 that did (RPBE in 4, and rev-vdW-DF2 in 2 if every adsorbate crowds every other), and wrongly in 3 of the 11 that didn't. It was off by 78 K (16%; +58 K) in 18 lowest reported temperatures of growth, against 47 K for guessing, and by 267 K (50%; +255 K) in 8 of decomposition, or 126 K (24%; +37 K) with graphite, against 86 K. Temperatures outside 50 to 650 °C count as those ends, and without graphite 9 of the 15 precursors didn't decompose below 650 °C. Most of the processes that grew the metal burn the ligands of Ru, Rh or Ir, and none confirms the model's growth from a chloride, or of a silicide or an aluminide. The model also missed our pass mark on published processes for Co, Cu, Ni, Pt, W and four nitrides, with no silicide or aluminide among them. They were listed beforehand, but the model was then changed after runs on closely related cycles, and a few weren't calculated. In rev-vdW-DF2 it grew the metal in 13 of 15 that did (7 if every adsorbate crowds every other, and 4 in RPBE), though two of those were only a Cu precursor's own decomposition. The count stayed at 13 until more of nitrogen's steps were added, which made it 14, but that came after these results had been seen, so the gain is no test. It grew the metal in just 2 of 12 more that had been set aside as poorer tests. It grew a conducting nitride in 2 of 10 that did, and only from 450 °C. Of 28 that gave an oxide, another nitride or nothing, it wrongly grew the conductor in 11 (4 with that crowding), and nothing in 14. With O₂ or O₃ as the only co-reactant, all 12 processes of Co, Cu, Ni and W really gave oxides, but it gave the metal in 7. It was off by a mean 122 K (23% of the absolute temperature; +89 K with its sign) in 11 lowest reported temperatures of growth, most of all on the nitrides, against 79 K for guessing their median. In 11 temperatures of decomposition, many only bounds and none on Cu or Ni, it was off by 264 K (51%; +264 K), or 135 K (26%; +84 K) with graphite, against 66 K. Those figures count as 650 °C the 2 that didn't grow below that, and the 7 that didn't decompose (1 with graphite)."], "members": [{"member": "Co(CH2CHCH2)(CO)3", "note": "Any metal from the precursor by itself grows at this compound face's rates, though it would soon cover the face, so such growth may be false. The precursor's carbon has no sink in the model's main runs, so any that stays shuts the face, and limits the growth by assumption. A lack of deposition by the precursor alone, or a window's upper end, is therefore no sign that it's stable. In the other limit, if its carbon can also become graphite with no barrier, which may be too easy, the precursor alone first goes on depositing at 200 °C in rev-vdW-DF2. Only bare C atoms and chains become graphite, so any other fragments can jam the face, and delay that by over 100 K. Growth counts as self-limited at 375 to 650 °C in RPBE, though it's unlimited at a lower temperature. Only thresholds tell the two apart, so it may still rise in step with the dose. In rev-vdW-DF2 at 325 to 400 °C a dose converts or removes nearly all of the main solid in the one layer within reach, so with a deeper reach it might go on.", "rev-vdW-DF2": 0.0, "r²SCAN+rVV10": 0.0, "optB88-vdW": 0.0, "RPBE": 0.0}, {"member": "Co(CO)3(NO)", "note": "Any metal from the precursor by itself grows at this compound face's rates, though it would soon cover the face, so such growth may be false. The precursor's carbon has no sink in the model's main runs, so any that stays shuts the face, and limits the growth by assumption. A lack of deposition by the precursor alone, or a window's upper end, is therefore no sign that it's stable. In the other limit, if its carbon can also become graphite with no barrier, which may be too easy, the precursor alone first goes on depositing at 200 °C in rev-vdW-DF2. Only bare C atoms and chains become graphite, so any other fragments can jam the face, and delay that by over 100 K. Growth counts as self-limited at 225 °C in rev-vdW-DF2; 350 to 425 °C in optB88-vdW, but may not be saturated, since at up to 100 K less the deposit rises steeply with a longer dose. At 150 °C in optB88-vdW the cycles don't settle, but swing, and their mean is given. Such swings need the model's uniform layer, and may not be real. In rev-vdW-DF2 at 200 to 400 °C a dose converts or removes nearly all of the main solid in the one layer within reach, so with a deeper reach it might go on. Near or below the simulated amounts of N* and O*, DFT's layers rebuild the face or react, so their saturation is unsure, and a real face may go on reacting.", "rev-vdW-DF2": 0.0, "r²SCAN+rVV10": 0.0, "optB88-vdW": 0.0, "RPBE": 0.0}, {"member": "Co(Me-amd)2", "note": "Any metal from the precursor by itself grows at this compound face's rates, though it would soon cover the face, so such growth may be false. As the precursor lands, a ligand already lets go of much of its hold on the metal, so its binding includes that, and its first barriers aren't those of the whole molecule. Whether a search finds such a form is partly chance, and can make similar precursors' binding differ by over 2 eV. The precursor's carbon has no sink in the model's main runs, so any that stays shuts the face, and limits the growth by assumption. A lack of deposition by the precursor alone, or a window's upper end, is therefore no sign that it's stable. In the other limit, if its carbon can also become graphite with no barrier, which may be too easy, the precursor alone first goes on depositing at 50 °C in rev-vdW-DF2. Only bare C atoms and chains become graphite, so any other fragments can jam the face, and delay that by over 100 K. Each functional takes free Co(Me-amd)2 at its own lowest spin, with 1 unpaired electron in rev-vdW-DF2, but 3 in r²SCAN+rVV10. On the face they all began from rev-vdW-DF2's spin, so one that favours another may bind it too weakly, by up to several tenths of an eV. In rev-vdW-DF2 at 125 to 200 °C a dose converts or removes nearly all of the main solid in the one layer within reach, so with a deeper reach it might go on.", "rev-vdW-DF2": 0.0, "r²SCAN+rVV10": 0.0, "optB88-vdW": 0.0, "RPBE": 0.0}, {"member": "Co(acac)2", "note": "Any metal from the precursor by itself grows at this compound face's rates, though it would soon cover the face, so such growth may be false. The precursor's carbon has no sink in the model's main runs, so any that stays shuts the face, and limits the growth by assumption. A lack of deposition by the precursor alone, or a window's upper end, is therefore no sign that it's stable. In the other limit, if its carbon can also become graphite with no barrier, which may be too easy, the precursor alone still stops up to 650 °C in rev-vdW-DF2. Other residues, or fragments that don't reach bare C, can still shut the face, so that is no sign of stability either. Each functional takes free Co(acac)2 at its own lowest spin, with 1 unpaired electron in rev-vdW-DF2, but 3 in r²SCAN+rVV10. On the face they all began from rev-vdW-DF2's spin, so one that favours another may bind it too weakly, by up to several tenths of an eV.", "rev-vdW-DF2": 0.0, "r²SCAN+rVV10": 0.0, "optB88-vdW": 0.0, "RPBE": 0.0}, {"member": "Co(acac)3", "note": "The precursor's carbon has no sink in the model's main runs, so any that stays shuts the face, and limits the growth by assumption. A lack of deposition by the precursor alone, or a window's upper end, is therefore no sign that it's stable. In the other limit, if its carbon can also become graphite with no barrier, which may be too easy, the precursor alone first goes on depositing at 325 °C in rev-vdW-DF2. Only bare C atoms and chains become graphite, so any other fragments can jam the face, and delay that by over 100 K. ", "rev-vdW-DF2": 0.0, "r²SCAN+rVV10": 0.0, "optB88-vdW": 0.0, "RPBE": 0.0}, {"member": "Co(iPr-amd)2", "note": "Any metal from the precursor by itself grows at this compound face's rates, though it would soon cover the face, so such growth may be false. As the precursor lands, a ligand already lets go of much of its hold on the metal, so its binding includes that, and its first barriers aren't those of the whole molecule. Whether a search finds such a form is partly chance, and can make similar precursors' binding differ by over 2 eV. The precursor's carbon has no sink in the model's main runs, so any that stays shuts the face, and limits the growth by assumption. A lack of deposition by the precursor alone, or a window's upper end, is therefore no sign that it's stable. In the other limit, if its carbon can also become graphite with no barrier, which may be too easy, the precursor alone first goes on depositing at 100 °C in rev-vdW-DF2. Only bare C atoms and chains become graphite, so any other fragments can jam the face, and delay that by over 100 K. Each functional takes free Co(iPr-amd)2 at its own lowest spin, with 1 unpaired electron in rev-vdW-DF2, but 3 in r²SCAN+rVV10 and 3 in RPBE. On the face they all began from rev-vdW-DF2's spin, so one that favours another may bind it too weakly, by up to several tenths of an eV.", "rev-vdW-DF2": 0.0, "r²SCAN+rVV10": 0.0, "optB88-vdW": 0.0, "RPBE": 0.0}, {"member": "Co(iPr-dad)2", "note": "At 650 °C in optB88-vdW the deposit rises in step with the precursor's dose, though the precursor alone deposits almost nothing. That run has only the shared steps, and may crowd the precursor's own O, N or Si differently, so either result may be false. The precursor's carbon has no sink in the model's main runs, so any that stays shuts the face, and limits the growth by assumption. A lack of deposition by the precursor alone, or a window's upper end, is therefore no sign that it's stable. In the other limit, if its carbon can also become graphite with no barrier, which may be too easy, the precursor alone first goes on depositing at 275 °C in rev-vdW-DF2. Only bare C atoms and chains become graphite, so any other fragments can jam the face, and delay that by over 100 K. Growth counts as self-limited at 575 to 625 °C in optB88-vdW, but may not be saturated, since at up to 100 K less the deposit rises steeply with a longer dose.", "rev-vdW-DF2": 0.0, "r²SCAN+rVV10": 0.0, "optB88-vdW": 0.0, "RPBE": 0.0}, {"member": "Co(tmeda)Cl2", "note": "Any metal from the precursor by itself grows at this compound face's rates, though it would soon cover the face, so such growth may be false. As the precursor lands, a ligand already lets go of much of its hold on the metal, so its binding includes that, and its first barriers aren't those of the whole molecule. Whether a search finds such a form is partly chance, and can make similar precursors' binding differ by over 2 eV. The precursor's carbon has no sink in the model's main runs, so any that stays shuts the face, and limits the growth by assumption. A lack of deposition by the precursor alone, or a window's upper end, is therefore no sign that it's stable. In the other limit, if its carbon can also become graphite with no barrier, which may be too easy, the precursor alone first goes on depositing at 525 °C in rev-vdW-DF2. Only bare C atoms and chains become graphite, so any other fragments can jam the face, and delay that by over 100 K. In rev-vdW-DF2 at 250 to 400 °C a dose converts or removes nearly all of the main solid in the one layer within reach, so with a deeper reach it might go on.", "rev-vdW-DF2": 0.0, "r²SCAN+rVV10": 0.0, "optB88-vdW": 0.0, "RPBE": 0.0}, {"member": "Co2(CO)8", "note": "At 600 °C in RPBE the deposit's ratio of Si to Co is over an eighth off 1, so some or all of it is another silicide or the metal, though it counts as CoSi. Any metal from the precursor by itself grows at this compound face's rates, though it would soon cover the face, so such growth may be false. The precursor's carbon has no sink in the model's main runs, so any that stays shuts the face, and limits the growth by assumption. A lack of deposition by the precursor alone, or a window's upper end, is therefore no sign that it's stable. In the other limit, if its carbon can also become graphite with no barrier, which may be too easy, the precursor alone first goes on depositing at 125 °C in rev-vdW-DF2. Only bare C atoms and chains become graphite, so any other fragments can jam the face, and delay that by over 100 K. ", "rev-vdW-DF2": 0.0, "r²SCAN+rVV10": 0.0, "optB88-vdW": 0.0, "RPBE": 0.0}, {"member": "CoCl2", "note": "For this halide the functionals may err downhill. rev-vdW-DF2's enthalpy of 1/2 [CoCl2]2(g) → Co(s) + Cl2(g) at 25 °C is 0.99 eV, 40% under ωB97M-V's 1.66 (which uses the metal's measured sublimation), and optB88-vdW's is near it. So their growth, above all by the precursor alone, may be false or begin too cold. Any metal from the precursor by itself grows at this compound face's rates, though it would soon cover the face, so such growth may be false. In rev-vdW-DF2 CoCl2's dose is over 10,000 times its vapour pressure at 50 to 225 °C, so it would probably just condense there. The model doesn't let it, so any growth there may be false. In rev-vdW-DF2 at 225 to 400 °C a dose converts or removes nearly all of the main solid in the one layer within reach, so with a deeper reach it might go on.", "rev-vdW-DF2": 0.0, "r²SCAN+rVV10": 0.0, "optB88-vdW": 0.0, "RPBE": 0.0}, {"member": "CoCp(CO)2", "note": "Any metal from the precursor by itself grows at this compound face's rates, though it would soon cover the face, so such growth may be false. The precursor's carbon has no sink in the model's main runs, so any that stays shuts the face, and limits the growth by assumption. A lack of deposition by the precursor alone, or a window's upper end, is therefore no sign that it's stable. In the other limit, if its carbon can also become graphite with no barrier, which may be too easy, the precursor alone first goes on depositing at 425 °C in rev-vdW-DF2. Only bare C atoms and chains become graphite, so any other fragments can jam the face, and delay that by over 100 K. ", "rev-vdW-DF2": 0.0, "r²SCAN+rVV10": 0.0, "optB88-vdW": 0.0, "RPBE": 0.0}, {"member": "CoCp2", "note": "Any metal from the precursor by itself grows at this compound face's rates, though it would soon cover the face, so such growth may be false. The precursor's carbon has no sink in the model's main runs, so any that stays shuts the face, and limits the growth by assumption. A lack of deposition by the precursor alone, or a window's upper end, is therefore no sign that it's stable. In the other limit, if its carbon can also become graphite with no barrier, which may be too easy, the precursor alone first goes on depositing at 400 °C in rev-vdW-DF2. Only bare C atoms and chains become graphite, so any other fragments can jam the face, and delay that by over 100 K. ", "rev-vdW-DF2": 0.0, "r²SCAN+rVV10": 0.0, "optB88-vdW": 0.0, "RPBE": 0.0}, {"member": "CoH(PF3)4", "note": "Any metal from the precursor by itself grows at this compound face's rates, though it would soon cover the face, so such growth may be false. ", "rev-vdW-DF2": 0.0, "r²SCAN+rVV10": 0.0, "optB88-vdW": 0.0, "RPBE": 0.0}], "agreement": {"margin": 25.0, "all methods but RPBE": {"on_each_member's_sign": {"agree": 0, "disagree": 0, "too_close_to_tell": 13}, "on_each_pair's_order": {"agree": 0, "disagree": 0, "too_close_to_tell": 78}}, "all methods": {"on_each_member's_sign": {"agree": 0, "disagree": 0, "too_close_to_tell": 13}, "on_each_pair's_order": {"agree": 0, "disagree": 0, "too_close_to_tell": 78}}, "r²SCAN+rVV10 against rev-vdW-DF2": {"on_each_member's_sign": {"agree": 0, "disagree": 0, "too_close_to_tell": 13}, "on_each_pair's_order": {"agree": 0, "disagree": 0, "too_close_to_tell": 78}, "mean_difference": 0.0, "mean_absolute_difference_as_percent_of_the_mean_size": null, "mean_absolute_difference_in_changes_between_members_as_percent_of_their_mean_size": null}, "optB88-vdW against rev-vdW-DF2": {"on_each_member's_sign": {"agree": 0, "disagree": 0, "too_close_to_tell": 13}, "on_each_pair's_order": {"agree": 0, "disagree": 0, "too_close_to_tell": 78}, "mean_difference": 0.0, "mean_absolute_difference_as_percent_of_the_mean_size": null, "mean_absolute_difference_in_changes_between_members_as_percent_of_their_mean_size": null}, "RPBE against rev-vdW-DF2": {"on_each_member's_sign": {"agree": 0, "disagree": 0, "too_close_to_tell": 13}, "on_each_pair's_order": {"agree": 0, "disagree": 0, "too_close_to_tell": 78}, "mean_difference": 0.0, "mean_absolute_difference_as_percent_of_the_mean_size": null, "mean_absolute_difference_in_changes_between_members_as_percent_of_their_mean_size": null}}}]}